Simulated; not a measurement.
{"series": "Thermal ALD from Mo(N(CH3)2)4 and Si3H8", "what_changes": "the film or its face", "about": "These values are gathered from the members' own records, and the series may have further members that aren't given here. A pair of members is compared in the methods that have both. The methods disagree on it if two put it in opposite orders, each by more than any stated margin, and it's otherwise too close to tell if one is within that margin. Signs are counted likewise. A percentage is null where the mean size is within the margin. Agreement between methods doesn't show that they're right.", "quantities": [{"quantity": "the lowest temperature at which the film grows, limited or not, in K", "methods_and_checks": ["Our own mean-field simulations of thermal ALD on one face of the film, every 25 °C from 50 to 650 °C, with rate constants from plane-wave DFT: rev-vdW-DF2's structures and vibrations, and each functional's single points. Doses are 10 Pa of the precursor for 2 s and 100 Pa of each co-reactant for 10 s. optB88-vdW is close kin to rev-vdW-DF2, and RPBE has no dispersion, which can give a molecule a false barrier to landing. The model has only the film's own surface and buries free carbon only where a quantity says so, so it can miss the decomposition that ends a real window. It assumes that by-products never return, so that an uphill cycle can run, that a dose of Si or B limits itself, and that just one layer of a compound film can react in a cycle, and mixes freely. It also assumes that H and a co-reactant's own species don't crowd the precursor's, though in DFT's layers they do. Many windows rest on that, so a note gives rev-vdW-DF2's value with shared crowding where it differs. Each cycle has its own list of steps, whose choice can change a carbon-bearing precursor's growth hundreds of times, and decide whether there is any. A full layer can jam, since a step's products need their whole size in it, which can give a false lack of growth. Growth can be very sensitive to those sizes: making one residue 7% smaller cut one cycle's a hundredfold, and giving fragments that differ only in H their own sizes, in place of one, moved some onsets by over 200 K, in several functionals alike. Growth counts as the film's where it's near its composition, the precursor doesn't go on depositing with its residues, and no one foreign solid stays favoured, with over one atom a nm² of its foreign elements on the face, through all the doses (in unlimited growth, the precursor's) of the last cycle, or of most of the last ones where they swing. One usually is after some dose, so a real film may be impure. Growth doesn't count as self-limited where a longer dose of the precursor, or of a co-reactant with Al or Zn, was found to raise the deposit steeply, to several layers. All four functionals put every checked deposition from a halide, a carbonyl or RuO4 too far uphill, by about half of its enthalpy's mean size, so a lack of growth, or etching, may be false even where they agree. This model missed our pass mark against published processes (70% of each outcome right, and temperatures within 50 K, better than guessing their median and 75% in order). So did an earlier version, whose cases guided its changes. It ran at its own doses, on flat faces, and is fitted to no case, but wasn't built blind to any. Growth counted, self-limited or not, at any temperature that the paper tried, unless one foreign solid stayed favoured. The figures are rev-vdW-DF2's. Its new cases are too few for a pass. Of 6 processes that grew the metal, it grew it in 3, but all of those are just old cases with one more dose. In 6 that grew an oxide or a nitride, it grew no metal, but nothing else either. For 7 precursors, its temperatures of decomposition were a mean 219 K from the published ones (42% of the absolute temperature; +162 K with its sign), or 120 K (23%; +40 K) if their carbon can become graphite, against 85 K for guessing their median. Many of the published ones are only upper bounds, and one is disputed. On the old cases, which are no test of the changes, it grew the metal in 19 of the 24 that did (RPBE in 4, and rev-vdW-DF2 in 2 if every adsorbate crowds every other), and wrongly in 3 of the 11 that didn't. It was off by 78 K (16%; +58 K) in 18 lowest reported temperatures of growth, against 47 K for guessing, and by 267 K (50%; +255 K) in 8 of decomposition, or 126 K (24%; +37 K) with graphite, against 86 K. Temperatures outside 50 to 650 °C count as those ends, and without graphite 9 of the 15 precursors didn't decompose below 650 °C. Most of the processes that grew the metal burn the ligands of Ru, Rh or Ir, and none confirms the model's growth from a chloride, or of a silicide or an aluminide. The model also missed our pass mark on published processes for Co, Cu, Ni, Pt, W and four nitrides, with no silicide or aluminide among them. They were listed beforehand, but the model was then changed after runs on closely related cycles, and a few weren't calculated. In rev-vdW-DF2 it grew the metal in 13 of 15 that did (7 if every adsorbate crowds every other, and 4 in RPBE), though two of those were only a Cu precursor's own decomposition. The count stayed at 13 until more of nitrogen's steps were added, which made it 14, but that came after these results had been seen, so the gain is no test. It grew the metal in just 2 of 12 more that had been set aside as poorer tests. It grew a conducting nitride in 2 of 10 that did, and only from 450 °C. Of 28 that gave an oxide, another nitride or nothing, it wrongly grew the conductor in 11 (4 with that crowding), and nothing in 14. With O₂ or O₃ as the only co-reactant, all 12 processes of Co, Cu, Ni and W really gave oxides, but it gave the metal in 7. It was off by a mean 122 K (23% of the absolute temperature; +89 K with its sign) in 11 lowest reported temperatures of growth, most of all on the nitrides, against 79 K for guessing their median. In 11 temperatures of decomposition, many only bounds and none on Cu or Ni, it was off by 264 K (51%; +264 K), or 135 K (26%; +84 K) with graphite, against 66 K. Those figures count as 650 °C the 2 that didn't grow below that, and the 7 that didn't decompose (1 with graphite)."], "members": [{"member": "Mo₃Si(110)", "note": "None up to 923 K in rev-vdW-DF2, r²SCAN+rVV10, optB88-vdW and RPBE. Any metal from the precursor by itself grows at this compound face's rates, though it would soon cover the face, so such growth may be false. The precursor's carbon has no sink in the model's main runs, so any that stays shuts the face, and limits the growth by assumption. A lack of deposition by the precursor alone, or a window's upper end, is therefore no sign that it's stable. In the other limit, if its carbon can also become graphite with no barrier, which may be too easy, the precursor alone first goes on depositing at 100 °C in rev-vdW-DF2. Only bare C atoms and chains become graphite, so any other fragments can jam the face, and delay that by over 100 K."}, {"member": "Mo₅Si₃(110)", "note": "None up to 923 K in rev-vdW-DF2, r²SCAN+rVV10, optB88-vdW and RPBE. Any metal from the precursor by itself grows at this compound face's rates, though it would soon cover the face, so such growth may be false. The precursor's carbon has no sink in the model's main runs, so any that stays shuts the face, and limits the growth by assumption. A lack of deposition by the precursor alone, or a window's upper end, is therefore no sign that it's stable. In the other limit, if its carbon can also become graphite with no barrier, which may be too easy, the precursor alone first goes on depositing at 200 °C in rev-vdW-DF2. Only bare C atoms and chains become graphite, so any other fragments can jam the face, and delay that by over 100 K."}, {"member": "hexagonal MoSi₂(10-11)", "note": "None up to 923 K in r²SCAN+rVV10, optB88-vdW and RPBE. With shared crowding, none. How much of it would form wasn't calculated. Any metal from the precursor by itself grows at this compound face's rates, though it would soon cover the face, so such growth may be false. The precursor's carbon has no sink in the model's main runs, so any that stays shuts the face, and limits the growth by assumption. A lack of deposition by the precursor alone, or a window's upper end, is therefore no sign that it's stable. In the other limit, if its carbon can also become graphite with no barrier, which may be too easy, the precursor alone first goes on depositing at 50 °C in rev-vdW-DF2. Only bare C atoms and chains become graphite, so any other fragments can jam the face, and delay that by over 100 K. Near or below the simulated amounts of N*, DFT's layers rebuild the face or react, so their saturation is unsure, and a real face may go on reacting."}, {"member": "tetragonal MoSi₂(110)", "note": "None up to 923 K in rev-vdW-DF2, r²SCAN+rVV10, optB88-vdW and RPBE. The cycles already deposit from 498 K in rev-vdW-DF2 (solid C), 523 K in r²SCAN+rVV10 (solid C) and 473 K in optB88-vdW (solid C), and only the favouring of that solid keeps this from counting. How much of it would form wasn't calculated. Any metal from the precursor by itself grows at this compound face's rates, though it would soon cover the face, so such growth may be false. The precursor's carbon has no sink in the model's main runs, so any that stays shuts the face, and limits the growth by assumption. A lack of deposition by the precursor alone, or a window's upper end, is therefore no sign that it's stable. In the other limit, if its carbon can also become graphite with no barrier, which may be too easy, the precursor alone first goes on depositing at 225 °C in rev-vdW-DF2. Only bare C atoms and chains become graphite, so any other fragments can jam the face, and delay that by over 100 K. Growth counts as self-limited at 350 °C in rev-vdW-DF2; 375 °C in r²SCAN+rVV10, though it's unlimited at a lower temperature. Only thresholds tell the two apart, so it may still rise in step with the dose."}, {"member": "tetragonal MoSi₂(112)", "note": "None up to 923 K in RPBE. With shared crowding, none. The cycles already deposit from 473 K in r²SCAN+rVV10 (solid Si3N4), and only the favouring of that solid keeps this from counting. How much of it would form wasn't calculated. Any metal from the precursor by itself grows at this compound face's rates, though it would soon cover the face, so such growth may be false. The precursor's carbon has no sink in the model's main runs, so any that stays shuts the face, and limits the growth by assumption. A lack of deposition by the precursor alone, or a window's upper end, is therefore no sign that it's stable. In the other limit, if its carbon can also become graphite with no barrier, which may be too easy, the precursor alone first goes on depositing at 175 °C in rev-vdW-DF2. Only bare C atoms and chains become graphite, so any other fragments can jam the face, and delay that by over 100 K. Near or below the simulated amounts of Si*, DFT's layers rebuild the face or react, so their saturation is unsure, and a real face may go on reacting.", "rev-vdW-DF2": 423.0, "r²SCAN+rVV10": 648.0, "optB88-vdW": 423.0}]}, {"quantity": "the lowest temperature at which the precursor by itself goes on depositing its metal, or a carbide, nitride, oxide or phosphide of it, in K", "methods_and_checks": ["Our own mean-field simulations of thermal ALD on one face of the film, every 25 °C from 50 to 650 °C, with rate constants from plane-wave DFT: rev-vdW-DF2's structures and vibrations, and each functional's single points. Doses are 10 Pa of the precursor for 2 s and 100 Pa of each co-reactant for 10 s. optB88-vdW is close kin to rev-vdW-DF2, and RPBE has no dispersion, which can give a molecule a false barrier to landing. The model has only the film's own surface and buries free carbon only where a quantity says so, so it can miss the decomposition that ends a real window. It assumes that by-products never return, so that an uphill cycle can run, that a dose of Si or B limits itself, and that just one layer of a compound film can react in a cycle, and mixes freely. It also assumes that H and a co-reactant's own species don't crowd the precursor's, though in DFT's layers they do. Many windows rest on that, so a note gives rev-vdW-DF2's value with shared crowding where it differs. Each cycle has its own list of steps, whose choice can change a carbon-bearing precursor's growth hundreds of times, and decide whether there is any. A full layer can jam, since a step's products need their whole size in it, which can give a false lack of growth. Growth can be very sensitive to those sizes: making one residue 7% smaller cut one cycle's a hundredfold, and giving fragments that differ only in H their own sizes, in place of one, moved some onsets by over 200 K, in several functionals alike. Growth counts as the film's where it's near its composition, the precursor doesn't go on depositing with its residues, and no one foreign solid stays favoured, with over one atom a nm² of its foreign elements on the face, through all the doses (in unlimited growth, the precursor's) of the last cycle, or of most of the last ones where they swing. One usually is after some dose, so a real film may be impure. Growth doesn't count as self-limited where a longer dose of the precursor, or of a co-reactant with Al or Zn, was found to raise the deposit steeply, to several layers. All four functionals put every checked deposition from a halide, a carbonyl or RuO4 too far uphill, by about half of its enthalpy's mean size, so a lack of growth, or etching, may be false even where they agree. This model missed our pass mark against published processes (70% of each outcome right, and temperatures within 50 K, better than guessing their median and 75% in order). So did an earlier version, whose cases guided its changes. It ran at its own doses, on flat faces, and is fitted to no case, but wasn't built blind to any. Growth counted, self-limited or not, at any temperature that the paper tried, unless one foreign solid stayed favoured. The figures are rev-vdW-DF2's. Its new cases are too few for a pass. Of 6 processes that grew the metal, it grew it in 3, but all of those are just old cases with one more dose. In 6 that grew an oxide or a nitride, it grew no metal, but nothing else either. For 7 precursors, its temperatures of decomposition were a mean 219 K from the published ones (42% of the absolute temperature; +162 K with its sign), or 120 K (23%; +40 K) if their carbon can become graphite, against 85 K for guessing their median. Many of the published ones are only upper bounds, and one is disputed. On the old cases, which are no test of the changes, it grew the metal in 19 of the 24 that did (RPBE in 4, and rev-vdW-DF2 in 2 if every adsorbate crowds every other), and wrongly in 3 of the 11 that didn't. It was off by 78 K (16%; +58 K) in 18 lowest reported temperatures of growth, against 47 K for guessing, and by 267 K (50%; +255 K) in 8 of decomposition, or 126 K (24%; +37 K) with graphite, against 86 K. Temperatures outside 50 to 650 °C count as those ends, and without graphite 9 of the 15 precursors didn't decompose below 650 °C. Most of the processes that grew the metal burn the ligands of Ru, Rh or Ir, and none confirms the model's growth from a chloride, or of a silicide or an aluminide. The model also missed our pass mark on published processes for Co, Cu, Ni, Pt, W and four nitrides, with no silicide or aluminide among them. They were listed beforehand, but the model was then changed after runs on closely related cycles, and a few weren't calculated. In rev-vdW-DF2 it grew the metal in 13 of 15 that did (7 if every adsorbate crowds every other, and 4 in RPBE), though two of those were only a Cu precursor's own decomposition. The count stayed at 13 until more of nitrogen's steps were added, which made it 14, but that came after these results had been seen, so the gain is no test. It grew the metal in just 2 of 12 more that had been set aside as poorer tests. It grew a conducting nitride in 2 of 10 that did, and only from 450 °C. Of 28 that gave an oxide, another nitride or nothing, it wrongly grew the conductor in 11 (4 with that crowding), and nothing in 14. With O₂ or O₃ as the only co-reactant, all 12 processes of Co, Cu, Ni and W really gave oxides, but it gave the metal in 7. It was off by a mean 122 K (23% of the absolute temperature; +89 K with its sign) in 11 lowest reported temperatures of growth, most of all on the nitrides, against 79 K for guessing their median. In 11 temperatures of decomposition, many only bounds and none on Cu or Ni, it was off by 264 K (51%; +264 K), or 135 K (26%; +84 K) with graphite, against 66 K. Those figures count as 650 °C the 2 that didn't grow below that, and the 7 that didn't decompose (1 with graphite)."], "members": [{"member": "Mo₃Si(110)", "note": "No temperature can be given in RPBE. Any metal from the precursor by itself grows at this compound face's rates, though it would soon cover the face, so such growth may be false. The precursor's carbon has no sink in the model's main runs, so any that stays shuts the face, and limits the growth by assumption. A lack of deposition by the precursor alone, or a window's upper end, is therefore no sign that it's stable. In the other limit, if its carbon can also become graphite with no barrier, which may be too easy, the precursor alone first goes on depositing at 100 °C in rev-vdW-DF2. Only bare C atoms and chains become graphite, so any other fragments can jam the face, and delay that by over 100 K.", "rev-vdW-DF2": 398.0, "r²SCAN+rVV10": 473.0, "optB88-vdW": 448.0}, {"member": "Mo₅Si₃(110)", "note": "No temperature can be given in RPBE. Any metal from the precursor by itself grows at this compound face's rates, though it would soon cover the face, so such growth may be false. The precursor's carbon has no sink in the model's main runs, so any that stays shuts the face, and limits the growth by assumption. A lack of deposition by the precursor alone, or a window's upper end, is therefore no sign that it's stable. In the other limit, if its carbon can also become graphite with no barrier, which may be too easy, the precursor alone first goes on depositing at 200 °C in rev-vdW-DF2. Only bare C atoms and chains become graphite, so any other fragments can jam the face, and delay that by over 100 K.", "rev-vdW-DF2": 473.0, "r²SCAN+rVV10": 498.0, "optB88-vdW": 473.0}, {"member": "hexagonal MoSi₂(10-11)", "note": "No temperature can be given in RPBE. Perhaps lower in rev-vdW-DF2 and optB88-vdW. Any metal from the precursor by itself grows at this compound face's rates, though it would soon cover the face, so such growth may be false. The precursor's carbon has no sink in the model's main runs, so any that stays shuts the face, and limits the growth by assumption. A lack of deposition by the precursor alone, or a window's upper end, is therefore no sign that it's stable. In the other limit, if its carbon can also become graphite with no barrier, which may be too easy, the precursor alone first goes on depositing at 50 °C in rev-vdW-DF2. Only bare C atoms and chains become graphite, so any other fragments can jam the face, and delay that by over 100 K. Near or below the simulated amounts of N*, DFT's layers rebuild the face or react, so their saturation is unsure, and a real face may go on reacting.", "rev-vdW-DF2": 323.0, "optB88-vdW": 323.0}, {"member": "tetragonal MoSi₂(110)", "note": "No temperature can be given in RPBE. Any metal from the precursor by itself grows at this compound face's rates, though it would soon cover the face, so such growth may be false. The precursor's carbon has no sink in the model's main runs, so any that stays shuts the face, and limits the growth by assumption. A lack of deposition by the precursor alone, or a window's upper end, is therefore no sign that it's stable. In the other limit, if its carbon can also become graphite with no barrier, which may be too easy, the precursor alone first goes on depositing at 225 °C in rev-vdW-DF2. Only bare C atoms and chains become graphite, so any other fragments can jam the face, and delay that by over 100 K.", "rev-vdW-DF2": 498.0, "r²SCAN+rVV10": 523.0, "optB88-vdW": 473.0}, {"member": "tetragonal MoSi₂(112)", "note": "No temperature can be given in RPBE. Any metal from the precursor by itself grows at this compound face's rates, though it would soon cover the face, so such growth may be false. The precursor's carbon has no sink in the model's main runs, so any that stays shuts the face, and limits the growth by assumption. A lack of deposition by the precursor alone, or a window's upper end, is therefore no sign that it's stable. In the other limit, if its carbon can also become graphite with no barrier, which may be too easy, the precursor alone first goes on depositing at 175 °C in rev-vdW-DF2. Only bare C atoms and chains become graphite, so any other fragments can jam the face, and delay that by over 100 K.", "rev-vdW-DF2": 448.0, "r²SCAN+rVV10": 498.0, "optB88-vdW": 448.0}]}, {"quantity": "the lowest temperature at which one dose of the precursor by itself leaves a C atom a nm² in broken ligands, in K", "methods_and_checks": ["Our own mean-field simulations of thermal ALD on one face of the film, every 25 °C from 50 to 650 °C, with rate constants from plane-wave DFT: rev-vdW-DF2's structures and vibrations, and each functional's single points. Doses are 10 Pa of the precursor for 2 s and 100 Pa of each co-reactant for 10 s. optB88-vdW is close kin to rev-vdW-DF2, and RPBE has no dispersion, which can give a molecule a false barrier to landing. The model has only the film's own surface and buries free carbon only where a quantity says so, so it can miss the decomposition that ends a real window. It assumes that by-products never return, so that an uphill cycle can run, that a dose of Si or B limits itself, and that just one layer of a compound film can react in a cycle, and mixes freely. It also assumes that H and a co-reactant's own species don't crowd the precursor's, though in DFT's layers they do. Many windows rest on that, so a note gives rev-vdW-DF2's value with shared crowding where it differs. Each cycle has its own list of steps, whose choice can change a carbon-bearing precursor's growth hundreds of times, and decide whether there is any. A full layer can jam, since a step's products need their whole size in it, which can give a false lack of growth. Growth can be very sensitive to those sizes: making one residue 7% smaller cut one cycle's a hundredfold, and giving fragments that differ only in H their own sizes, in place of one, moved some onsets by over 200 K, in several functionals alike. Growth counts as the film's where it's near its composition, the precursor doesn't go on depositing with its residues, and no one foreign solid stays favoured, with over one atom a nm² of its foreign elements on the face, through all the doses (in unlimited growth, the precursor's) of the last cycle, or of most of the last ones where they swing. One usually is after some dose, so a real film may be impure. Growth doesn't count as self-limited where a longer dose of the precursor, or of a co-reactant with Al or Zn, was found to raise the deposit steeply, to several layers. All four functionals put every checked deposition from a halide, a carbonyl or RuO4 too far uphill, by about half of its enthalpy's mean size, so a lack of growth, or etching, may be false even where they agree. This model missed our pass mark against published processes (70% of each outcome right, and temperatures within 50 K, better than guessing their median and 75% in order). So did an earlier version, whose cases guided its changes. It ran at its own doses, on flat faces, and is fitted to no case, but wasn't built blind to any. Growth counted, self-limited or not, at any temperature that the paper tried, unless one foreign solid stayed favoured. The figures are rev-vdW-DF2's. Its new cases are too few for a pass. Of 6 processes that grew the metal, it grew it in 3, but all of those are just old cases with one more dose. In 6 that grew an oxide or a nitride, it grew no metal, but nothing else either. For 7 precursors, its temperatures of decomposition were a mean 219 K from the published ones (42% of the absolute temperature; +162 K with its sign), or 120 K (23%; +40 K) if their carbon can become graphite, against 85 K for guessing their median. Many of the published ones are only upper bounds, and one is disputed. On the old cases, which are no test of the changes, it grew the metal in 19 of the 24 that did (RPBE in 4, and rev-vdW-DF2 in 2 if every adsorbate crowds every other), and wrongly in 3 of the 11 that didn't. It was off by 78 K (16%; +58 K) in 18 lowest reported temperatures of growth, against 47 K for guessing, and by 267 K (50%; +255 K) in 8 of decomposition, or 126 K (24%; +37 K) with graphite, against 86 K. Temperatures outside 50 to 650 °C count as those ends, and without graphite 9 of the 15 precursors didn't decompose below 650 °C. Most of the processes that grew the metal burn the ligands of Ru, Rh or Ir, and none confirms the model's growth from a chloride, or of a silicide or an aluminide. The model also missed our pass mark on published processes for Co, Cu, Ni, Pt, W and four nitrides, with no silicide or aluminide among them. They were listed beforehand, but the model was then changed after runs on closely related cycles, and a few weren't calculated. In rev-vdW-DF2 it grew the metal in 13 of 15 that did (7 if every adsorbate crowds every other, and 4 in RPBE), though two of those were only a Cu precursor's own decomposition. The count stayed at 13 until more of nitrogen's steps were added, which made it 14, but that came after these results had been seen, so the gain is no test. It grew the metal in just 2 of 12 more that had been set aside as poorer tests. It grew a conducting nitride in 2 of 10 that did, and only from 450 °C. Of 28 that gave an oxide, another nitride or nothing, it wrongly grew the conductor in 11 (4 with that crowding), and nothing in 14. With O₂ or O₃ as the only co-reactant, all 12 processes of Co, Cu, Ni and W really gave oxides, but it gave the metal in 7. It was off by a mean 122 K (23% of the absolute temperature; +89 K with its sign) in 11 lowest reported temperatures of growth, most of all on the nitrides, against 79 K for guessing their median. In 11 temperatures of decomposition, many only bounds and none on Cu or Ni, it was off by 264 K (51%; +264 K), or 135 K (26%; +84 K) with graphite, against 66 K. Those figures count as 650 °C the 2 that didn't grow below that, and the 7 that didn't decompose (1 with graphite)."], "members": [{"member": "Mo₃Si(110)", "note": "None up to 923 K in RPBE. Perhaps lower in rev-vdW-DF2, r²SCAN+rVV10 and optB88-vdW. Any metal from the precursor by itself grows at this compound face's rates, though it would soon cover the face, so such growth may be false. The precursor's carbon has no sink in the model's main runs, so any that stays shuts the face, and limits the growth by assumption. A lack of deposition by the precursor alone, or a window's upper end, is therefore no sign that it's stable. In the other limit, if its carbon can also become graphite with no barrier, which may be too easy, the precursor alone first goes on depositing at 100 °C in rev-vdW-DF2. Only bare C atoms and chains become graphite, so any other fragments can jam the face, and delay that by over 100 K.", "rev-vdW-DF2": 323.0, "r²SCAN+rVV10": 323.0, "optB88-vdW": 323.0}, {"member": "Mo₅Si₃(110)", "note": "None up to 923 K in RPBE. Perhaps lower in rev-vdW-DF2, r²SCAN+rVV10 and optB88-vdW. Any metal from the precursor by itself grows at this compound face's rates, though it would soon cover the face, so such growth may be false. The precursor's carbon has no sink in the model's main runs, so any that stays shuts the face, and limits the growth by assumption. A lack of deposition by the precursor alone, or a window's upper end, is therefore no sign that it's stable. In the other limit, if its carbon can also become graphite with no barrier, which may be too easy, the precursor alone first goes on depositing at 200 °C in rev-vdW-DF2. Only bare C atoms and chains become graphite, so any other fragments can jam the face, and delay that by over 100 K.", "rev-vdW-DF2": 323.0, "r²SCAN+rVV10": 323.0, "optB88-vdW": 323.0}, {"member": "hexagonal MoSi₂(10-11)", "note": "None up to 923 K in RPBE. Perhaps lower in rev-vdW-DF2, r²SCAN+rVV10 and optB88-vdW. With shared crowding, none. Any metal from the precursor by itself grows at this compound face's rates, though it would soon cover the face, so such growth may be false. The precursor's carbon has no sink in the model's main runs, so any that stays shuts the face, and limits the growth by assumption. A lack of deposition by the precursor alone, or a window's upper end, is therefore no sign that it's stable. In the other limit, if its carbon can also become graphite with no barrier, which may be too easy, the precursor alone first goes on depositing at 50 °C in rev-vdW-DF2. Only bare C atoms and chains become graphite, so any other fragments can jam the face, and delay that by over 100 K. Near or below the simulated amounts of N*, DFT's layers rebuild the face or react, so their saturation is unsure, and a real face may go on reacting.", "rev-vdW-DF2": 323.0, "r²SCAN+rVV10": 323.0, "optB88-vdW": 323.0}, {"member": "tetragonal MoSi₂(110)", "note": "None up to 923 K in RPBE. Perhaps lower in rev-vdW-DF2, r²SCAN+rVV10 and optB88-vdW. Any metal from the precursor by itself grows at this compound face's rates, though it would soon cover the face, so such growth may be false. The precursor's carbon has no sink in the model's main runs, so any that stays shuts the face, and limits the growth by assumption. A lack of deposition by the precursor alone, or a window's upper end, is therefore no sign that it's stable. In the other limit, if its carbon can also become graphite with no barrier, which may be too easy, the precursor alone first goes on depositing at 225 °C in rev-vdW-DF2. Only bare C atoms and chains become graphite, so any other fragments can jam the face, and delay that by over 100 K.", "rev-vdW-DF2": 323.0, "r²SCAN+rVV10": 323.0, "optB88-vdW": 323.0}, {"member": "tetragonal MoSi₂(112)", "note": "None up to 923 K in RPBE. Perhaps lower in rev-vdW-DF2, r²SCAN+rVV10 and optB88-vdW. With shared crowding, none. Any metal from the precursor by itself grows at this compound face's rates, though it would soon cover the face, so such growth may be false. The precursor's carbon has no sink in the model's main runs, so any that stays shuts the face, and limits the growth by assumption. A lack of deposition by the precursor alone, or a window's upper end, is therefore no sign that it's stable. In the other limit, if its carbon can also become graphite with no barrier, which may be too easy, the precursor alone first goes on depositing at 175 °C in rev-vdW-DF2. Only bare C atoms and chains become graphite, so any other fragments can jam the face, and delay that by over 100 K.", "rev-vdW-DF2": 323.0, "r²SCAN+rVV10": 323.0, "optB88-vdW": 323.0}], "agreement": {"margin": 25.0, "all methods": {"on_each_member's_sign": {"agree": 5, "disagree": 0}, "on_each_pair's_order": {"agree": 0, "disagree": 0, "too_close_to_tell": 10}}, "r²SCAN+rVV10 against rev-vdW-DF2": {"on_each_member's_sign": {"agree": 5, "disagree": 0}, "on_each_pair's_order": {"agree": 0, "disagree": 0, "too_close_to_tell": 10}, "mean_difference": 0.0, "mean_absolute_difference_as_percent_of_the_mean_size": 0.0, "mean_absolute_difference_in_changes_between_members_as_percent_of_their_mean_size": null}, "optB88-vdW against rev-vdW-DF2": {"on_each_member's_sign": {"agree": 5, "disagree": 0}, "on_each_pair's_order": {"agree": 0, "disagree": 0, "too_close_to_tell": 10}, "mean_difference": 0.0, "mean_absolute_difference_as_percent_of_the_mean_size": 0.0, "mean_absolute_difference_in_changes_between_members_as_percent_of_their_mean_size": null}}}, {"quantity": "the lowest temperature at which the precursor by itself goes on depositing if its carbon can also become graphite with no barrier, in K", "methods_and_checks": ["Our own mean-field simulations of thermal ALD on one face of the film, every 25 °C from 50 to 650 °C, with rate constants from plane-wave DFT: rev-vdW-DF2's structures and vibrations, and each functional's single points. Doses are 10 Pa of the precursor for 2 s and 100 Pa of each co-reactant for 10 s. optB88-vdW is close kin to rev-vdW-DF2, and RPBE has no dispersion, which can give a molecule a false barrier to landing. The model has only the film's own surface and buries free carbon only where a quantity says so, so it can miss the decomposition that ends a real window. It assumes that by-products never return, so that an uphill cycle can run, that a dose of Si or B limits itself, and that just one layer of a compound film can react in a cycle, and mixes freely. It also assumes that H and a co-reactant's own species don't crowd the precursor's, though in DFT's layers they do. Many windows rest on that, so a note gives rev-vdW-DF2's value with shared crowding where it differs. Each cycle has its own list of steps, whose choice can change a carbon-bearing precursor's growth hundreds of times, and decide whether there is any. A full layer can jam, since a step's products need their whole size in it, which can give a false lack of growth. Growth can be very sensitive to those sizes: making one residue 7% smaller cut one cycle's a hundredfold, and giving fragments that differ only in H their own sizes, in place of one, moved some onsets by over 200 K, in several functionals alike. Growth counts as the film's where it's near its composition, the precursor doesn't go on depositing with its residues, and no one foreign solid stays favoured, with over one atom a nm² of its foreign elements on the face, through all the doses (in unlimited growth, the precursor's) of the last cycle, or of most of the last ones where they swing. One usually is after some dose, so a real film may be impure. Growth doesn't count as self-limited where a longer dose of the precursor, or of a co-reactant with Al or Zn, was found to raise the deposit steeply, to several layers. All four functionals put every checked deposition from a halide, a carbonyl or RuO4 too far uphill, by about half of its enthalpy's mean size, so a lack of growth, or etching, may be false even where they agree. This model missed our pass mark against published processes (70% of each outcome right, and temperatures within 50 K, better than guessing their median and 75% in order). So did an earlier version, whose cases guided its changes. It ran at its own doses, on flat faces, and is fitted to no case, but wasn't built blind to any. Growth counted, self-limited or not, at any temperature that the paper tried, unless one foreign solid stayed favoured. The figures are rev-vdW-DF2's. Its new cases are too few for a pass. Of 6 processes that grew the metal, it grew it in 3, but all of those are just old cases with one more dose. In 6 that grew an oxide or a nitride, it grew no metal, but nothing else either. For 7 precursors, its temperatures of decomposition were a mean 219 K from the published ones (42% of the absolute temperature; +162 K with its sign), or 120 K (23%; +40 K) if their carbon can become graphite, against 85 K for guessing their median. Many of the published ones are only upper bounds, and one is disputed. On the old cases, which are no test of the changes, it grew the metal in 19 of the 24 that did (RPBE in 4, and rev-vdW-DF2 in 2 if every adsorbate crowds every other), and wrongly in 3 of the 11 that didn't. It was off by 78 K (16%; +58 K) in 18 lowest reported temperatures of growth, against 47 K for guessing, and by 267 K (50%; +255 K) in 8 of decomposition, or 126 K (24%; +37 K) with graphite, against 86 K. Temperatures outside 50 to 650 °C count as those ends, and without graphite 9 of the 15 precursors didn't decompose below 650 °C. Most of the processes that grew the metal burn the ligands of Ru, Rh or Ir, and none confirms the model's growth from a chloride, or of a silicide or an aluminide. The model also missed our pass mark on published processes for Co, Cu, Ni, Pt, W and four nitrides, with no silicide or aluminide among them. They were listed beforehand, but the model was then changed after runs on closely related cycles, and a few weren't calculated. In rev-vdW-DF2 it grew the metal in 13 of 15 that did (7 if every adsorbate crowds every other, and 4 in RPBE), though two of those were only a Cu precursor's own decomposition. The count stayed at 13 until more of nitrogen's steps were added, which made it 14, but that came after these results had been seen, so the gain is no test. It grew the metal in just 2 of 12 more that had been set aside as poorer tests. It grew a conducting nitride in 2 of 10 that did, and only from 450 °C. Of 28 that gave an oxide, another nitride or nothing, it wrongly grew the conductor in 11 (4 with that crowding), and nothing in 14. With O₂ or O₃ as the only co-reactant, all 12 processes of Co, Cu, Ni and W really gave oxides, but it gave the metal in 7. It was off by a mean 122 K (23% of the absolute temperature; +89 K with its sign) in 11 lowest reported temperatures of growth, most of all on the nitrides, against 79 K for guessing their median. In 11 temperatures of decomposition, many only bounds and none on Cu or Ni, it was off by 264 K (51%; +264 K), or 135 K (26%; +84 K) with graphite, against 66 K. Those figures count as 650 °C the 2 that didn't grow below that, and the 7 that didn't decompose (1 with graphite)."], "members": [{"member": "Mo₃Si(110)", "note": "No temperature can be given in RPBE. With shared crowding, 423 K. Any metal from the precursor by itself grows at this compound face's rates, though it would soon cover the face, so such growth may be false. The precursor's carbon has no sink in the model's main runs, so any that stays shuts the face, and limits the growth by assumption. A lack of deposition by the precursor alone, or a window's upper end, is therefore no sign that it's stable. In the other limit, if its carbon can also become graphite with no barrier, which may be too easy, the precursor alone first goes on depositing at 100 °C in rev-vdW-DF2. Only bare C atoms and chains become graphite, so any other fragments can jam the face, and delay that by over 100 K.", "r²SCAN+rVV10": 448.0}, {"member": "Mo₅Si₃(110)", "note": "No temperature can be given in RPBE. Any metal from the precursor by itself grows at this compound face's rates, though it would soon cover the face, so such growth may be false. The precursor's carbon has no sink in the model's main runs, so any that stays shuts the face, and limits the growth by assumption. A lack of deposition by the precursor alone, or a window's upper end, is therefore no sign that it's stable. In the other limit, if its carbon can also become graphite with no barrier, which may be too easy, the precursor alone first goes on depositing at 200 °C in rev-vdW-DF2. Only bare C atoms and chains become graphite, so any other fragments can jam the face, and delay that by over 100 K.", "rev-vdW-DF2": 473.0, "r²SCAN+rVV10": 498.0, "optB88-vdW": 473.0}, {"member": "hexagonal MoSi₂(10-11)", "note": "No temperature can be given in RPBE. Perhaps lower in rev-vdW-DF2 and optB88-vdW. Any metal from the precursor by itself grows at this compound face's rates, though it would soon cover the face, so such growth may be false. The precursor's carbon has no sink in the model's main runs, so any that stays shuts the face, and limits the growth by assumption. A lack of deposition by the precursor alone, or a window's upper end, is therefore no sign that it's stable. In the other limit, if its carbon can also become graphite with no barrier, which may be too easy, the precursor alone first goes on depositing at 50 °C in rev-vdW-DF2. Only bare C atoms and chains become graphite, so any other fragments can jam the face, and delay that by over 100 K. Near or below the simulated amounts of N*, DFT's layers rebuild the face or react, so their saturation is unsure, and a real face may go on reacting.", "rev-vdW-DF2": 323.0, "optB88-vdW": 323.0}, {"member": "tetragonal MoSi₂(110)", "note": "No temperature can be given in RPBE. Any metal from the precursor by itself grows at this compound face's rates, though it would soon cover the face, so such growth may be false. The precursor's carbon has no sink in the model's main runs, so any that stays shuts the face, and limits the growth by assumption. A lack of deposition by the precursor alone, or a window's upper end, is therefore no sign that it's stable. In the other limit, if its carbon can also become graphite with no barrier, which may be too easy, the precursor alone first goes on depositing at 225 °C in rev-vdW-DF2. Only bare C atoms and chains become graphite, so any other fragments can jam the face, and delay that by over 100 K.", "rev-vdW-DF2": 498.0, "r²SCAN+rVV10": 523.0, "optB88-vdW": 473.0}, {"member": "tetragonal MoSi₂(112)", "note": "No temperature can be given in RPBE. Any metal from the precursor by itself grows at this compound face's rates, though it would soon cover the face, so such growth may be false. The precursor's carbon has no sink in the model's main runs, so any that stays shuts the face, and limits the growth by assumption. A lack of deposition by the precursor alone, or a window's upper end, is therefore no sign that it's stable. In the other limit, if its carbon can also become graphite with no barrier, which may be too easy, the precursor alone first goes on depositing at 175 °C in rev-vdW-DF2. Only bare C atoms and chains become graphite, so any other fragments can jam the face, and delay that by over 100 K.", "rev-vdW-DF2": 448.0, "r²SCAN+rVV10": 498.0, "optB88-vdW": 448.0}]}, {"quantity": "the width of the film's window of self-limited growth up to 400 °C, in K (25 for each temperature in it)", "methods_and_checks": ["Our own mean-field simulations of thermal ALD on one face of the film, every 25 °C from 50 to 650 °C, with rate constants from plane-wave DFT: rev-vdW-DF2's structures and vibrations, and each functional's single points. Doses are 10 Pa of the precursor for 2 s and 100 Pa of each co-reactant for 10 s. optB88-vdW is close kin to rev-vdW-DF2, and RPBE has no dispersion, which can give a molecule a false barrier to landing. The model has only the film's own surface and buries free carbon only where a quantity says so, so it can miss the decomposition that ends a real window. It assumes that by-products never return, so that an uphill cycle can run, that a dose of Si or B limits itself, and that just one layer of a compound film can react in a cycle, and mixes freely. It also assumes that H and a co-reactant's own species don't crowd the precursor's, though in DFT's layers they do. Many windows rest on that, so a note gives rev-vdW-DF2's value with shared crowding where it differs. Each cycle has its own list of steps, whose choice can change a carbon-bearing precursor's growth hundreds of times, and decide whether there is any. A full layer can jam, since a step's products need their whole size in it, which can give a false lack of growth. Growth can be very sensitive to those sizes: making one residue 7% smaller cut one cycle's a hundredfold, and giving fragments that differ only in H their own sizes, in place of one, moved some onsets by over 200 K, in several functionals alike. Growth counts as the film's where it's near its composition, the precursor doesn't go on depositing with its residues, and no one foreign solid stays favoured, with over one atom a nm² of its foreign elements on the face, through all the doses (in unlimited growth, the precursor's) of the last cycle, or of most of the last ones where they swing. One usually is after some dose, so a real film may be impure. Growth doesn't count as self-limited where a longer dose of the precursor, or of a co-reactant with Al or Zn, was found to raise the deposit steeply, to several layers. All four functionals put every checked deposition from a halide, a carbonyl or RuO4 too far uphill, by about half of its enthalpy's mean size, so a lack of growth, or etching, may be false even where they agree. This model missed our pass mark against published processes (70% of each outcome right, and temperatures within 50 K, better than guessing their median and 75% in order). So did an earlier version, whose cases guided its changes. It ran at its own doses, on flat faces, and is fitted to no case, but wasn't built blind to any. Growth counted, self-limited or not, at any temperature that the paper tried, unless one foreign solid stayed favoured. The figures are rev-vdW-DF2's. Its new cases are too few for a pass. Of 6 processes that grew the metal, it grew it in 3, but all of those are just old cases with one more dose. In 6 that grew an oxide or a nitride, it grew no metal, but nothing else either. For 7 precursors, its temperatures of decomposition were a mean 219 K from the published ones (42% of the absolute temperature; +162 K with its sign), or 120 K (23%; +40 K) if their carbon can become graphite, against 85 K for guessing their median. Many of the published ones are only upper bounds, and one is disputed. On the old cases, which are no test of the changes, it grew the metal in 19 of the 24 that did (RPBE in 4, and rev-vdW-DF2 in 2 if every adsorbate crowds every other), and wrongly in 3 of the 11 that didn't. It was off by 78 K (16%; +58 K) in 18 lowest reported temperatures of growth, against 47 K for guessing, and by 267 K (50%; +255 K) in 8 of decomposition, or 126 K (24%; +37 K) with graphite, against 86 K. Temperatures outside 50 to 650 °C count as those ends, and without graphite 9 of the 15 precursors didn't decompose below 650 °C. Most of the processes that grew the metal burn the ligands of Ru, Rh or Ir, and none confirms the model's growth from a chloride, or of a silicide or an aluminide. The model also missed our pass mark on published processes for Co, Cu, Ni, Pt, W and four nitrides, with no silicide or aluminide among them. They were listed beforehand, but the model was then changed after runs on closely related cycles, and a few weren't calculated. In rev-vdW-DF2 it grew the metal in 13 of 15 that did (7 if every adsorbate crowds every other, and 4 in RPBE), though two of those were only a Cu precursor's own decomposition. The count stayed at 13 until more of nitrogen's steps were added, which made it 14, but that came after these results had been seen, so the gain is no test. It grew the metal in just 2 of 12 more that had been set aside as poorer tests. It grew a conducting nitride in 2 of 10 that did, and only from 450 °C. Of 28 that gave an oxide, another nitride or nothing, it wrongly grew the conductor in 11 (4 with that crowding), and nothing in 14. With O₂ or O₃ as the only co-reactant, all 12 processes of Co, Cu, Ni and W really gave oxides, but it gave the metal in 7. It was off by a mean 122 K (23% of the absolute temperature; +89 K with its sign) in 11 lowest reported temperatures of growth, most of all on the nitrides, against 79 K for guessing their median. In 11 temperatures of decomposition, many only bounds and none on Cu or Ni, it was off by 264 K (51%; +264 K), or 135 K (26%; +84 K) with graphite, against 66 K. Those figures count as 650 °C the 2 that didn't grow below that, and the 7 that didn't decompose (1 with graphite)."], "members": [{"member": "Mo₃Si(110)", "note": "Any metal from the precursor by itself grows at this compound face's rates, though it would soon cover the face, so such growth may be false. The precursor's carbon has no sink in the model's main runs, so any that stays shuts the face, and limits the growth by assumption. A lack of deposition by the precursor alone, or a window's upper end, is therefore no sign that it's stable. In the other limit, if its carbon can also become graphite with no barrier, which may be too easy, the precursor alone first goes on depositing at 100 °C in rev-vdW-DF2. Only bare C atoms and chains become graphite, so any other fragments can jam the face, and delay that by over 100 K.", "rev-vdW-DF2": 0.0, "r²SCAN+rVV10": 0.0, "optB88-vdW": 0.0, "RPBE": 0.0}, {"member": "Mo₅Si₃(110)", "note": "Any metal from the precursor by itself grows at this compound face's rates, though it would soon cover the face, so such growth may be false. The precursor's carbon has no sink in the model's main runs, so any that stays shuts the face, and limits the growth by assumption. A lack of deposition by the precursor alone, or a window's upper end, is therefore no sign that it's stable. In the other limit, if its carbon can also become graphite with no barrier, which may be too easy, the precursor alone first goes on depositing at 200 °C in rev-vdW-DF2. Only bare C atoms and chains become graphite, so any other fragments can jam the face, and delay that by over 100 K.", "rev-vdW-DF2": 0.0, "r²SCAN+rVV10": 0.0, "optB88-vdW": 0.0, "RPBE": 0.0}, {"member": "hexagonal MoSi₂(10-11)", "note": "Any metal from the precursor by itself grows at this compound face's rates, though it would soon cover the face, so such growth may be false. The precursor's carbon has no sink in the model's main runs, so any that stays shuts the face, and limits the growth by assumption. A lack of deposition by the precursor alone, or a window's upper end, is therefore no sign that it's stable. In the other limit, if its carbon can also become graphite with no barrier, which may be too easy, the precursor alone first goes on depositing at 50 °C in rev-vdW-DF2. Only bare C atoms and chains become graphite, so any other fragments can jam the face, and delay that by over 100 K. Near or below the simulated amounts of N*, DFT's layers rebuild the face or react, so their saturation is unsure, and a real face may go on reacting.", "rev-vdW-DF2": 0.0, "r²SCAN+rVV10": 0.0, "optB88-vdW": 0.0, "RPBE": 0.0}, {"member": "tetragonal MoSi₂(110)", "note": "Any metal from the precursor by itself grows at this compound face's rates, though it would soon cover the face, so such growth may be false. The precursor's carbon has no sink in the model's main runs, so any that stays shuts the face, and limits the growth by assumption. A lack of deposition by the precursor alone, or a window's upper end, is therefore no sign that it's stable. In the other limit, if its carbon can also become graphite with no barrier, which may be too easy, the precursor alone first goes on depositing at 225 °C in rev-vdW-DF2. Only bare C atoms and chains become graphite, so any other fragments can jam the face, and delay that by over 100 K. Growth counts as self-limited at 350 °C in rev-vdW-DF2; 375 °C in r²SCAN+rVV10, though it's unlimited at a lower temperature. Only thresholds tell the two apart, so it may still rise in step with the dose.", "rev-vdW-DF2": 0.0, "r²SCAN+rVV10": 0.0, "optB88-vdW": 0.0, "RPBE": 0.0}, {"member": "tetragonal MoSi₂(112)", "note": "With shared crowding, 0 K. Any metal from the precursor by itself grows at this compound face's rates, though it would soon cover the face, so such growth may be false. The precursor's carbon has no sink in the model's main runs, so any that stays shuts the face, and limits the growth by assumption. A lack of deposition by the precursor alone, or a window's upper end, is therefore no sign that it's stable. In the other limit, if its carbon can also become graphite with no barrier, which may be too easy, the precursor alone first goes on depositing at 175 °C in rev-vdW-DF2. Only bare C atoms and chains become graphite, so any other fragments can jam the face, and delay that by over 100 K. Near or below the simulated amounts of Si*, DFT's layers rebuild the face or react, so their saturation is unsure, and a real face may go on reacting.", "rev-vdW-DF2": 25.0, "r²SCAN+rVV10": 0.0, "optB88-vdW": 50.0, "RPBE": 0.0}], "agreement": {"margin": 25.0, "all methods but RPBE": {"on_each_member's_sign": {"agree": 0, "disagree": 0, "too_close_to_tell": 5}, "on_each_pair's_order": {"agree": 0, "disagree": 0, "too_close_to_tell": 10}}, "all methods": {"on_each_member's_sign": {"agree": 0, "disagree": 0, "too_close_to_tell": 5}, "on_each_pair's_order": {"agree": 0, "disagree": 0, "too_close_to_tell": 10}}, "r²SCAN+rVV10 against rev-vdW-DF2": {"on_each_member's_sign": {"agree": 0, "disagree": 0, "too_close_to_tell": 5}, "on_each_pair's_order": {"agree": 0, "disagree": 0, "too_close_to_tell": 10}, "mean_difference": -5.0, "mean_absolute_difference_as_percent_of_the_mean_size": null, "mean_absolute_difference_in_changes_between_members_as_percent_of_their_mean_size": null}, "optB88-vdW against rev-vdW-DF2": {"on_each_member's_sign": {"agree": 0, "disagree": 0, "too_close_to_tell": 5}, "on_each_pair's_order": {"agree": 0, "disagree": 0, "too_close_to_tell": 10}, "mean_difference": 5.0, "mean_absolute_difference_as_percent_of_the_mean_size": null, "mean_absolute_difference_in_changes_between_members_as_percent_of_their_mean_size": null}, "RPBE against rev-vdW-DF2": {"on_each_member's_sign": {"agree": 0, "disagree": 0, "too_close_to_tell": 5}, "on_each_pair's_order": {"agree": 0, "disagree": 0, "too_close_to_tell": 10}, "mean_difference": -5.0, "mean_absolute_difference_as_percent_of_the_mean_size": null, "mean_absolute_difference_in_changes_between_members_as_percent_of_their_mean_size": null}}}]}